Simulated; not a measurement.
{"series": "Adsorption of ZnEt2 on monoclinic ZrO₂(-111), beyond DFT", "what_changes": "how the surface is ended", "about": "These values are gathered from the members' own records, and the series may have further members that aren't given here. A pair of members is compared in the methods that have both. The methods disagree on it if two put it in opposite orders, each by more than any stated margin, and it's otherwise too close to tell if one is within that margin. Signs are counted likewise. A percentage is null where the mean size is within the margin. Agreement between methods doesn't show that they're right.", "quantities": [{"quantity": "adsorption energy, in eV", "methods_and_checks": ["Plane-wave PAW DFT, with one adsorbate in a periodic slab's cell. A learned potential proposed the poses, r²SCAN+rVV10 relaxed the best, and the other functionals took its lowest structure, which they relaxed again on metals and left as it was elsewhere, so another form may be lower in them. Each value is for the lowest structure found in which the adsorbate stays whole, counted from the clean slab and the free adsorbate, and is negative for binding. A member that reacted in every start, or in effect in its lowest structure, is missing. Reactions weren't searched for and no barrier was calculated, so a member with no remark on a lower product may be only metastable too. Members can also differ in their cell, as each one's coverage shows, and unlike surfaces in their slab's thickness and in how fully they're ended. The methods beyond DFT are single points on r²SCAN+rVV10's structures. The RPA takes the whole slab and PBEsol's orbitals, and rSE adds renormalised single excitations. A CCSD(T)-corrected value is RPA+rSE's on the slab, or failing that r²SCAN+rVV10's, plus CCSD(T)'s difference from it on a capped cluster."], "members": [{"member": "bare monoclinic ZrO₂(-111)", "note": "0.8 per nm²; Zn bonded to the surface's O at 2.09 Å; in r²SCAN+rVV10 its class is unchecked against measurements; in RPA+rSE its class is unchecked against measurements", "RPA+rSE": -1.63, "RPA": -1.18, "r²SCAN+rVV10": -1.59, "rev-vdW-DF2": -1.09, "RPBE-D3": -0.97, "HSE06-D3": -1.67, "ωB97M-V": -1.62}, {"member": "hydroxylated monoclinic ZrO₂(-111), with 4.5 bridging OH per nm²", "note": "0.8 per nm²; Zn bonded to the surface's O at 2.07 Å, with 1 Zr–O bond of the slab opened; in r²SCAN+rVV10 its class is unchecked against measurements; in RPA+rSE its class is unchecked against measurements", "RPA+rSE": -1.46, "RPA": -1.23, "r²SCAN+rVV10": -1.54, "rev-vdW-DF2": -1.06, "RPBE-D3": -1.0, "HSE06-D3": -1.72, "ωB97M-V": -1.56}], "agreement": {"margin": 0.05, "all methods": {"on_each_member's_sign": {"agree": 2, "disagree": 0}, "on_each_pair's_order": {"agree": 0, "disagree": 0, "too_close_to_tell": 1}}, "RPA against RPA+rSE": {"on_each_member's_sign": {"agree": 2, "disagree": 0}, "on_each_pair's_order": {"agree": 0, "disagree": 0, "too_close_to_tell": 1}, "mean_difference": 0.34, "mean_absolute_difference_as_percent_of_the_mean_size": 22.0, "mean_absolute_difference_in_changes_between_members_as_percent_of_their_mean_size": 129.4}, "r²SCAN+rVV10 against RPA+rSE": {"on_each_member's_sign": {"agree": 2, "disagree": 0}, "on_each_pair's_order": {"agree": 0, "disagree": 0, "too_close_to_tell": 1}, "mean_difference": -0.02, "mean_absolute_difference_as_percent_of_the_mean_size": 3.9, "mean_absolute_difference_in_changes_between_members_as_percent_of_their_mean_size": 70.6}, "rev-vdW-DF2 against RPA+rSE": {"on_each_member's_sign": {"agree": 2, "disagree": 0}, "on_each_pair's_order": {"agree": 0, "disagree": 0, "too_close_to_tell": 1}, "mean_difference": 0.47, "mean_absolute_difference_as_percent_of_the_mean_size": 30.4, "mean_absolute_difference_in_changes_between_members_as_percent_of_their_mean_size": 82.4}, "RPBE-D3 against RPA+rSE": {"on_each_member's_sign": {"agree": 2, "disagree": 0}, "on_each_pair's_order": {"agree": 0, "disagree": 0, "too_close_to_tell": 1}, "mean_difference": 0.56, "mean_absolute_difference_as_percent_of_the_mean_size": 36.2, "mean_absolute_difference_in_changes_between_members_as_percent_of_their_mean_size": 117.6}, "HSE06-D3 against RPA+rSE": {"on_each_member's_sign": {"agree": 2, "disagree": 0}, "on_each_pair's_order": {"agree": 0, "disagree": 0, "too_close_to_tell": 1}, "mean_difference": -0.15, "mean_absolute_difference_as_percent_of_the_mean_size": 9.7, "mean_absolute_difference_in_changes_between_members_as_percent_of_their_mean_size": 129.4}, "ωB97M-V against RPA+rSE": {"on_each_member's_sign": {"agree": 2, "disagree": 0}, "on_each_pair's_order": {"agree": 1, "disagree": 0}, "mean_difference": -0.045, "mean_absolute_difference_as_percent_of_the_mean_size": 3.6, "mean_absolute_difference_in_changes_between_members_as_percent_of_their_mean_size": 64.7}}}]}